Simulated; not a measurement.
{"formula": "Mg5Pt6Zn", "space_group": "Cmmm", "property": "plasma frequency and Fermi velocity", "method": {"name": "r²SCAN", "program": "The DFT code and BoltzTraP2 26.3.1", "known_error": "In our tests on 28 metals, its plasma frequencies missed the measured ones by 13% in the median and were mostly too high, most of all in the magnets Fe and FeSn, at 1.7 and 2.6 times the measured."}, "notes": ["BoltzTraP2 interpolated the bands from 509 irreducible k-points. The sums over the Fermi surface are at 300 K, without spin–orbit coupling. The plasma frequency is Drude's, unscreened. All electrons are taken to have one mean free path λ, which isn't calculated. Correlations that make electrons heavier are left out."], "values": {"plasma_frequency_eV": 6.74, "rms_fermi_velocity_1e5_m_per_s": 11.5, "resistivity_times_mean_free_path_1e-16_ohm_m2": 12.9, "lowest_plasma_frequency_eV": 6.13, "highest_plasma_frequency_eV": 7.61, "resistivity_times_mean_free_path_along_best_axis_1e-16_ohm_m2": 9.9, "resistivity_times_mean_free_path_along_worst_axis_1e-16_ohm_m2": 15.4}, "structure": {"cell": {"a": 4.174, "b": 12.519, "c": 6.98}, "sites": [["Mg", "2a", 0, 0, 0], ["Mg", "4i", 0, 0.3329, 0], ["Mg", "4j", 0, 0.3349, 0.5], ["Pt", "4l", 0, 0.5, 0.2545], ["Pt", "8n", 0, 0.1653, 0.2536], ["Zn", "2d", 0, 0, 0.5]], "relaxed_in": "r²SCAN", "starting_structure": "a guess, made by putting other elements into another crystal's structure, and relaxing or resizing it with learned potentials"}, "ground_state": {"method": "r²SCAN", "program": "dft", "energy_above_hull_meV_per_atom": 0, "magnetic_order": "none"}, "notes_on_the_results": {"notes": ["The plasma frequency is 7.61 eV along c, 6.39 along b and 6.13 along a, with a root mean square of 6.74. On their own k-mesh, these sums have 0.20 states per eV and atom at the Fermi level.", "The resistivity times λ is 9.90 × 10⁻¹⁶ Ω m² along c, 14.9 along b and 15.4 along a, with a harmonic mean of 12.9."]}, "run_times": {"this_property": ["r²SCAN single point with band energies, 5 runs (12 atoms, 240 k-points): from 10 s (bands at 83 k-points) to 20 s (bands at 509 k-points) on 16 vCPUs (AMD EPYC), summing to 83 s.", "BoltzTraP2, band interpolation and Boltzmann transport, 3 runs (12 atoms, 7 bands): from 11 s (83 irreducible k-points) to 15 s (509 irreducible k-points) on 4 vCPUs (Intel Xeon), summing to 39 s.", "Together these used 25 vCPU-minutes."]}}